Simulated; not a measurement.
{"material": "amorphous Si₈₀La₈Mg₆Ti₆ oxide", "family": "silicate, aluminate and oxynitride glasses", "design": {"Al": 0, "Mg": 6, "Sr": 0, "La": 8, "Y": 0, "Sc": 0, "Ta": 0, "Ti": 6, "nitrogen": 0}, "nominal_atomic_percent": {"Si": 27.59, "La": 2.76, "Mg": 2.07, "Ti": 2.07, "O": 65.52}, "method": "One small cell of this glass, which a learned potential quenched from the melt. r²SCAN in the DFT code relaxed the atoms without spin, in a cell whose volume the potential had set, and HSE06 was run on the result. A gap lies between a cell's highest filled and lowest empty levels at Γ, so tail and defect states count. The formation energy is from the elements' crystals and O₂ and N₂ molecules, with no correction. The quench is many orders of magnitude faster than any real melt's, and the glass has no hydrogen or pores, so a deposited film may be denser or lighter. This composition may crystallise or unmix when it is really melted.", "check_against_measurements": "None of these values has been checked against measurements.", "atoms_in_the_cell": {"La": 2, "Mg": 2, "O": 53, "Si": 22, "Ti": 2}, "shows_crystalline_order": false, "formation_energy_ev_per_atom": -2.991, "r2scan_gap_ev": 3.176, "hse06_gap_ev": 4.523, "relaxation": {"converged": true, "steps": 8, "energy_change_ev": -0.137, "largest_force_left_ev_per_angstrom": 0.055}, "structure_from_the_learned_potential": {"cubic_cell_side_angstrom": 10.694, "positions_angstrom": {"La": [[6.706, 1.819, 6.811], [1.328, 9.649, 3.034]], "Mg": [[9.301, 4.514, 3.387], [9.112, 7.494, 3.967]], "O": [[1.1, 3.26, 3.51], [10.317, 0.725, 8.982], [8.551, 7.266, 9.864], [3.797, 9.142, 10.362], [7.918, 5.893, 3.404], [5.15, 2.174, 0.67], [1.282, 5.02, 1.521], [7.132, 8.598, 4.358], [6.689, 9.507, 6.779], [9.17, 3.312, 4.95], [10.395, 1.032, 3.873], [0.027, 6.106, 9.023], [4.613, 5.336, 7.364], [0.406, 2.488, 1.098], [7.719, 8.963, 0.994], [8.838, 2.753, 2.327], [8.957, 2.492, 10.296], [1.52, 10.378, 10.479], [6.069, 7.997, 9.894], [4.138, 3.779, 9.475], [4.738, 8.428, 5.285], [2.209, 5.016, 8.166], [9.203, 8.502, 5.725], [4.461, 8.455, 7.911], [8.174, 0.34, 5.44], [3.881, 6.506, 9.589], [9.115, 2.525, 7.54], [0.604, 2.395, 6.036], [10.631, 7.122, 0.709], [5.005, 4.108, 5.057], [3.56, 1.117, 9.655], [5.976, 4.325, 2.585], [10.633, 8.747, 9.248], [0.372, 3.381, 9.009], [2.189, 1.002, 4.619], [6.289, 6.393, 5.682], [6.889, 4.057, 6.865], [9.517, 0.372, 1.059], [4.305, 10.675, 6.501], [9.686, 9.04, 2.776], [7.737, 0.22, 2.816], [4.578, 2.145, 3.25], [10.431, 6.142, 3.24], [5.949, 1.883, 8.855], [3.377, 0.376, 1.508], [6.849, 2.399, 4.349], [10.516, 4.718, 6.865], [5.493, 6.886, 3.184], [1.611, 10.299, 7.79], [1.809, 7.601, 2.404], [1.996, 9.169, 5.182], [6.891, 6.35, 1.017], [2.868, 2.986, 1.524]], "Si": [[1.402, 3.474, 1.898], [9.966, 3.304, 6.332], [5.743, 4.977, 6.276], [0.63, 4.828, 8.286], [0.726, 6.495, 2.004], [3.729, 5.138, 8.686], [0.892, 1.956, 4.495], [5.613, 3.282, 3.786], [4.016, 1.902, 1.776], [7.921, 9.411, 5.624], [5.891, 7.533, 4.606], [5.065, 9.243, 6.657], [0.655, 10.184, 9.093], [4.732, 2.288, 9.786], [9.888, 2.265, 8.985], [10.163, 7.328, 9.884], [4.533, 7.996, 9.461], [9.541, 2.015, 1.051], [7.322, 7.644, 0.126], [6.582, 5.841, 2.519], [8.656, 9.932, 1.9], [3.121, 10.586, 10.622]], "Ti": [[2.436, 10.509, 6.148], [8.475, 1.491, 3.873]]}}, "structure_relaxed_by_dft": {"cubic_cell_side_angstrom": 10.694, "positions_angstrom": {"La": [[6.756, 1.834, 6.828], [1.328, 9.636, 3.046]], "Mg": [[9.257, 4.498, 3.417], [9.111, 7.466, 4.029]], "O": [[1.09, 3.26, 3.499], [10.336, 0.728, 8.995], [8.541, 7.259, 9.844], [3.812, 9.167, 10.334], [7.89, 5.892, 3.409], [5.162, 2.202, 0.654], [1.232, 5.012, 1.492], [7.159, 8.568, 4.365], [6.671, 9.533, 6.751], [9.174, 3.309, 4.989], [10.359, 1.039, 3.845], [0.036, 6.101, 9.06], [4.607, 5.359, 7.333], [0.411, 2.451, 1.106], [7.75, 8.935, 1.019], [8.828, 2.727, 2.331], [8.968, 2.478, 10.315], [1.535, 10.371, 10.478], [6.086, 8.037, 9.891], [4.172, 3.802, 9.451], [4.746, 8.429, 5.271], [2.224, 5.024, 8.188], [9.204, 8.502, 5.775], [4.482, 8.472, 7.896], [8.19, 0.32, 5.419], [3.915, 6.528, 9.577], [9.159, 2.537, 7.567], [0.619, 2.357, 6.018], [10.589, 7.128, 0.747], [4.992, 4.104, 5.037], [3.562, 1.148, 9.654], [5.953, 4.339, 2.565], [10.622, 8.749, 9.28], [0.393, 3.393, 9.048], [2.145, 0.969, 4.558], [6.288, 6.378, 5.647], [6.859, 4.052, 6.86], [9.525, 0.348, 1.076], [4.263, 10.678, 6.474], [9.703, 9.022, 2.809], [7.749, 0.195, 2.821], [4.571, 2.152, 3.238], [10.41, 6.114, 3.262], [5.934, 1.86, 8.835], [3.387, 0.396, 1.486], [6.846, 2.417, 4.309], [10.566, 4.708, 6.882], [5.482, 6.903, 3.165], [1.605, 10.286, 7.791], [1.784, 7.58, 2.434], [2.008, 9.181, 5.243], [6.884, 6.35, 1.007], [2.866, 3.008, 1.509]], "Si": [[1.393, 3.472, 1.894], [10.007, 3.294, 6.345], [5.733, 4.977, 6.248], [0.647, 4.837, 8.316], [0.693, 6.478, 2.029], [3.753, 5.165, 8.674], [0.862, 1.951, 4.456], [5.598, 3.3, 3.764], [4.019, 1.92, 1.752], [7.921, 9.393, 5.634], [5.896, 7.536, 4.587], [5.053, 9.266, 6.628], [0.665, 10.171, 9.095], [4.746, 2.307, 9.768], [9.914, 2.275, 9.016], [10.151, 7.327, 9.91], [4.553, 8.021, 9.442], [9.547, 1.991, 1.071], [7.325, 7.641, 0.127], [6.564, 5.854, 2.513], [8.685, 9.898, 1.918], [3.129, 10.605, 10.598]], "Ti": [[2.4, 10.56, 6.138], [8.431, 1.468, 3.883]]}}, "run_times": ["a learned potential's quench at 7 K/ps in LAMMPS, 4 melts to a run, 4 runs (400 to 401 atoms): 3,210 to 4,188 s each on 4 vCPUs (AMD EPYC).", "a learned potential's quench of 6 small cells in LAMMPS (81 atoms): 187 s on 4 vCPUs (AMD EPYC).", "r²SCAN relaxation, 6 runs (78 to 81 atoms): 29 to 46 s each on 16 vCPUs (AMD EPYC).", "r²SCAN single point, 6 runs (78 to 81 atoms): 6 to 12 s each on 16 vCPUs (AMD EPYC, Intel Xeon).", "HSE06 single point, 6 runs (78 to 81 atoms): 11 to 19 s each on 16 vCPUs (AMD EPYC)."]}